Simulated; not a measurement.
{"formula": "FrHCl6", "space_group": "C2/m", "property": "band gap", "method": {"name": "HSE06, without phonons or spin–orbit coupling, but for the values that name the coupling", "program": "dft", "known_error": "In our tests on 150 semiconductors to which it gave 1 to 4 eV, HSE06 missed the measured gap by 0.3 eV on average, and was up to about 1 eV too narrow in ionic ones."}, "notes": ["HSE06's band edges were sought on its k-mesh, at points where the ground state's bands lie at or near their edges, and where its own levels pointed to a narrower gap. So a place that symmetry doesn't fix is usually taken from those bands, and is only rough.", "The change that spin–orbit coupling makes to the gap is from HSE06 made self-consistent with it.", "Coordinates of k are in the reciprocal axes of the conventional cell.", "The remaining notes are on the crystal's structure and ground state.", "Nearly all the compounds of Fr from which the hull is built are copies of like elements' compounds, so a missing competing phase is likelier than usual."], "structure": {"cell": {"a": 8.732, "b": 6.477, "c": 7.975, "beta": 94.79}, "sites": [["Fr", "2a", 0, 0, 0], ["H", "2b", 0, 0.5, 0], ["Cl", "4i", 0.1619, 0, 0.4404], ["Cl", "4i", 0.3582, 0, 0.3178], ["Cl", "4i", 0.3758, 0, 0.8487]], "relaxed_in": "r²SCAN+rVV10", "starting_structure": "a guess, made by putting other elements into another crystal's structure, with its cell estimated from like compounds, by learned potentials and a fit to DFT's volumes"}, "values": {"band_gap_eV": 3.8, "gap_type": "indirect", "valence_top_at": "near k = (0.6, 0.03, 0.13)", "conduction_bottom_at": "near k = (0.45, 0.03, −0.39)", "least_direct_gap_eV": 3.85, "least_direct_gap_at": "near k = (0.6, 0.03, 0.13)", "band_gap_with_spin_orbit_eV": 3.79, "least_direct_gap_with_spin_orbit_eV": 3.83}, "ground_state": {"method": "r²SCAN+rVV10", "program": "dft", "energy_above_hull_meV_per_atom": 27, "band_gap_eV": 2.68, "band_gap_with_spin_orbit_eV": 2.66, "magnetic_order": "none"}, "notes_on_the_results": {"notes": ["The remaining notes are on the crystal's structure and ground state.", "The crystal's relaxation began in space group P-1 with 8 atoms in the primitive cell, and ended within 0.03 Å of the higher symmetry of space group C2/m."]}, "run_times": {"this_property": ["HSE06 single point with band energies, 2 runs (8 atoms): 10 s (18 k-points, bands at 3 k-points) and 13 s (48 k-points, bands at 10 k-points) on 16 vCPUs.", "HSE06+SOC single point with band energies (8 atoms, 18 k-points, bands at 3 k-points): 3.4 min on 32 vCPUs (Intel Xeon).", "Together these used 1.9 vCPU-hours."]}}